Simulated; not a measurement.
{"formula": "Ta5Ru6Pd", "space_group": "Immm", "property": "Bader charges", "method": {"name": "r²SCAN, with Bader's analysis of the density", "program": "our DFT code", "known_error": "In our tests on over 100 crystals, our DFT code's and VASP's mean charges of an element differed by 0.01 e in the median, and by about 0.3 e at most, in perchlorates, where our DFT code's match a calculation with all the electrons."}, "notes": ["Sites are numbered by element in the order of the structure's list, and are given only where an element's atoms differ by 0.05 e or more.", "A Bader charge is not an oxidation state: in a salt it's usually smaller, and in an alloy it also counts how the atoms share the space.", "Our own script averages the atoms' charges, and gives any maximum of the density on a bond between two like atoms of a non-metal or metalloid to those atoms.", "Electrons between the atoms, as in an electride, count as an atom's unless the density has a maximum there.", "The values leave out spin–orbit coupling."], "values": {"mean_charges_e": {"Ta": 1.35, "Ru": -1.03, "Pd": -0.58}, "charges_of_unlike_sites_e": {"Ru1": -0.98, "Ru2": -1.05}, "mean_basin_volumes_Å3": {"Ta": 13.0, "Ru": 17.5, "Pd": 16.3}}, "structure": {"cell": {"a": 4.318, "b": 6.704, "c": 12.855}, "sites": [["Ta", "2a", 0, 0, 0], ["Ta", "4i", 0, 0, 0.3545], ["Ta", "4j", 0.5, 0, 0.177], ["Ru", "4h", 0, 0.2775, 0.5], ["Ru", "8l", 0, 0.2322, 0.1702], ["Pd", "2d", 0.5, 0, 0.5]], "relaxed_in": "r²SCAN", "starting_structure": "a guess, made by putting other elements into a known structure and scaling its cell"}, "ground_state": {"method": "r²SCAN", "program": "our DFT code", "energy_above_hull_meV_per_atom": 30, "magnetic_order": "none"}, "run_times": {"this_property": ["Our DFT code, r²SCAN single point with Bader charges (12 atoms, 480 k-points): 50 s on 4 vCPUs (AMD EPYC)."]}}